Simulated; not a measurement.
{"reaction": "SiH3F + H2 → SiH4 + HF", "what": "Hydrogenolysis in the gas: one H of H2 takes the place of F on Si, and that leaves with the other.", "about": "One reaction of two uncharged molecules in the gas. The first is a precursor for atomic layer or chemical vapour deposition, a fragment of one or the product of its earlier exchanges, and the other a co-reactant, etchant, by-product or radical that it may meet. Such reactions run where doses overlap, and are only analogues of those on a surface. The reaction was listed by rule, so the same pair may react faster in another way, and its molecules may never have been made. Each is taken as a monomer, though some, such as BH3 and many of Al's, dimerise. Formulas show which atoms are joined, and no multiple bonds.", "method": {"program": "PySCF 2.15.1, in Gaussian basis sets with density fitting. Elements beyond Kr have scalar-relativistic core potentials, and lighter ones no relativity.", "search": "The learned potential OrbMol-v2 searched each molecule's shapes, conformers and spins. It sought the path from random guesses with the bonds half made, and by drawing the free molecules together, and followed each saddle down on both sides. Isomers of one complex are taken to interconvert freely.", "structures": "The lowest few forms of each molecule and the lowest path's saddles were relaxed in ωB97X-D3(BJ), in def2-TZVP with def2-SVP on C and H. So were that path's intermediates, and the reactants' complex and the deepest one where the potential binds them by over 34 kJ/mol, in one whole spin. That functional also gave the harmonic vibrations (by finite differences), the dipoles, the Mayer bond orders and the Hirshfeld charges, whose free atoms are spherical, spin-restricted Hartree–Fock ones.", "energies": "Single points on those structures in def2-TZVPD, with no counterpoise correction. ωB97M-V is the main method, and each molecule has the spin that is lowest in it. Open shells are unrestricted, and so is a singlet saddle, pair's complex or molecule with a partly filled d shell, where ωB97X-D3(BJ) finds that lower. Those states were tested for stability only in that functional, from which the others start. The d⁰ molecules of Cr, Ru and Os were tested too, unless a doubt says otherwise, but are taken as open shells only where all four functionals prefer that by 8 kJ/mol or more, since exact exchange favours it. Other singlet molecules are restricted and untested. r²SCAN has no exact exchange, and usually puts barriers too low. Spin–orbit coupling is left out, but for the levels of free O, OH and halogen atoms, which are from separate first-order PBE0 runs in our DFT code.", "CCSD(T)": "On restricted Hartree–Fock orbitals with a frozen core, in def2-TZVPP, plus MP2's change on going to def2-QZVPP. It isn't extrapolated to a complete basis. Transition metals' outer s and p shells, and the d shells of Ga to Br and In to I, are correlated in these valence bases with no counterpoise correction, which overbinds their saddles and complexes (by up to 26 kJ/mol, or 39%, in a few tests in MP2).", "thermal_terms": "Ideal gases at 1 bar, of rigid rotors with unscaled harmonic vibrations, each in one conformer. The entropy of modes under about 100 cm⁻¹ is damped by Grimme's formula. All the methods share these terms.", "rates": "Transition-state theory from the free reactants over each saddle, with Eckart's tunnelling. That is in series with their meeting, as hard spheres 5 Å across, and with the products' parting, by detailed balance with such a meeting (or for a single product, with its falling apart at kT/h). They're forward rates, in the limit of high pressure, with any complex in a steady state. An error of 10 kJ/mol changes one eightfold at 300 °C. The shared entropies' error can be tenfold too, and isn't in the spread."}, "known_errors": ["Against measurements on small molecules, ωB97M-V missed three of our five marks. Its reaction enthalpies are off by 7 kJ/mol on average (8%) in 27 cases with no transition metal, which passed, and by 20 (24%) in 14 with one, which missed. Its 16 rates of abstraction are off threefold on average, which passed. Its 12 other rates are off twentyfold, and their changes between like cases by 106%, which missed. The worst are its only two of transition metals: Ti(NMe2)4 with NH3 is ten million times too slow, for no known reason, and Fe(CO)4 with H2, which changes spin, 20,000 times too fast. Its 20 activation energies are off by 7 kJ/mol (42%), which missed. In that order CCSD(T), which lacks that Ti case, is off by 6%, 16%, elevenfold, eightfold and 21%. Four more cases have no calculated rate. Nearly all the rates are of silanes and germanes, and none is of Mo, W, Ru, Rh or Ir, nor of an exchange between centres, a silylation, an addition to an oxo or a transfer of O.", "In 47 random cases with a rate, most of them small, a separate search from other random starts gave one over ten times higher in 1 (2%), by 300,000 times, and over ten times lower in 2.", "DFT refines only the potential's lowest saddle for a stage, unless that fails. "], "molecules": {"SiH3F": {"spin": "singlet", "reacting_bonds": ["Si–F 1.61 Å, order 1.06"], "charges_e": ["Si +0.43"], "dipole_D": 1.32, "symmetry_number": 3}, "H2": {"spin": "singlet", "reacting_bonds": ["H–H 0.76 Å, order 1.00"], "dipole_D": 0.0, "symmetry_number": 2}, "SiH4": {"spin": "singlet", "reacting_bonds": ["Si–H 1.48 Å, order 0.96"], "charges_e": ["Si +0.29"], "dipole_D": 0.0, "symmetry_number": 12}, "HF": {"spin": "singlet", "reacting_bonds": ["H–F 0.93 Å, order 0.97"], "dipole_D": 1.9, "symmetry_number": 1}}, "reaction_enthalpy_at_298_K_kJ_mol": {"ωB97M-V": 112.7, "PW6B95-D3(BJ)": 113.0, "PBE0-D3(BJ)": 103.7, "r²SCAN-D4": 117.8, "CCSD(T)": 112.5, "range": "14.1 kJ/mol, 13% of their mean size", "signs": "agree"}, "of_which_zero_point_kJ_mol": 8.2, "reaction_entropy_at_298_K_J_mol_K": 9.2, "ωB97M-V_reaction_free_energy_at_1_bar_kJ_mol": {"100 °C": 109.4, "200 °C": 108.6, "300 °C": 108.0, "400 °C": 107.6}, "paths": [{"whole_spin": "singlet", "tries": 192, "path": "The lowest found. A lower one may exist.", "stages": [{"saddle_between": "the reactants' complex and the products' complex, by descents in DFT", "imaginary_mode_cm-1": "1151i", "enthalpy_over_the_free_reactants_at_298_K_kJ_mol": {"ωB97M-V": 240.0, "PW6B95-D3(BJ)": 239.2, "PBE0-D3(BJ)": 225.5, "r²SCAN-D4": 229.1, "CCSD(T)": 253.5, "range": "28.0 kJ/mol, 12% of their mean size", "signs": "agree"}, "of_which_zero_point_kJ_mol": 10.3, "entropy_at_298_K_J_mol_K": -103.0, "parting": ["Si–F 1.95 Å, order 0.51", "H–H 0.97 Å, order 0.44"], "forming": ["Si–H 1.70 Å, order 0.50", "H–F 1.21 Å, order 0.35"], "other_bonds_between_the_two": ["Si–H 1.80 Å, order 0.20"], "charge_on_the_first_reactants_atoms_e": -0.09, "structure_Å": "F 0.00 0.00 0.00; Si -0.68 -1.76 0.49; H -2.01 -1.36 -0.02; H 0.30 -2.37 -0.44; H -0.97 -2.85 1.47; H -0.08 -0.95 1.86; H 0.09 -0.29 1.18"}]}], "rates": {"°C": [100, 200, 300, 400], "log10_rate_constant_cm3_per_molecule_and_s": {"ωB97M-V": [-45.0, -37.9, -33.3, -30.0], "PW6B95-D3(BJ)": [-44.9, -37.8, -33.2, -29.9], "PBE0-D3(BJ)": [-42.9, -36.3, -31.9, -28.9], "r²SCAN-D4": [-43.4, -36.7, -32.3, -29.1], "CCSD(T)": [-46.9, -39.4, -34.5, -31.0], "range": [4.0, 3.1, 2.6, 2.1]}, "ωB97M-V_log10_chance_per_collision": [-36.2, -29.2, -24.6, -21.3], "ωB97M-V_limited_at_300_°C_by": "a saddle", "ωB97M-V_tunnelling_factor_at_the_highest_saddle": [2.7, 1.8, 1.5, 1.3]}, "run_times": ["search over shapes, conformers and spins, with the learned potential OrbMol-v2, 4 runs (2 to 5 atoms): 12 to 13 s each on 4 vCPUs (AMD EPYC, Intel Xeon).", "ωB97X-D3(BJ) relaxations and vibrations, and single points in four functionals, in PySCF, 4 runs (2 to 5 atoms): 8 to 30 s each on 4 vCPUs (AMD EPYC).", "search for a reaction's path, with the learned potential OrbMol-v2, 2 runs (7 atoms): 57 to 171 s each on 16 vCPUs (AMD EPYC, Intel Xeon).", "ωB97X-D3(BJ) saddle search and vibrations, and single points in four functionals, in PySCF (7 atoms): 138 s on 4 vCPUs (AMD EPYC).", "CCSD(T) in a triple-zeta basis, and MP2 in that and a quadruple-zeta one, in PySCF, 5 runs (2 to 7 atoms): 4 to 44 s each on 4 vCPUs (AMD EPYC)."]}